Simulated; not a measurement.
{"formula": "BaMgB2O5", "space_group": "P2_1/c", "property": "elastic stiffness", "method": {"name": "r²SCAN, from the stresses under strains of about 1% with the atoms relaxed, at 0 K", "program": "dft", "known_error": "In our tests of r²SCAN on semiconductors and insulators without moments, the bulk modulus was typically 6% from the measured one (167 crystals), and the shear modulus 4%, mostly too high (57)."}, "notes": ["The constants are the independent ones, in Voigt's notation, with x along a and y in the plane of a and b.", "The first three moduli are a polycrystal's, as Hill's means of Reuss's and Voigt's bounds, and they give the sound speeds and the Debye temperature. The hydrostatic bulk modulus is a single crystal's, in the limit of zero pressure. The minimum conductivity is Cahill's estimate of what vibrations alone would carry in the same solid fully disordered, at high temperature, and isn't the crystal's.", "An elastically stable crystal can still have unstable vibrations.", "The remaining notes are on the crystal's structure and ground state.", "The gap in r²SCAN is typically 20 to 30% too narrow, by our tests."], "caution": "Some of these results are doubtful; see the notes after them.", "values": {"bulk_modulus_GPa": 73.6, "shear_modulus_GPa": 30.0, "young_modulus_GPa": 79.3, "poisson_ratio": 0.32, "elastically_stable": true, "elastic_constants_GPa": {"C11": 76.4, "C12": 44.3, "C13": 49.1, "C22": 179, "C23": 54.1, "C33": 178, "C44": 53.7, "C55": 22.3, "C66": 18.3, "C15": -3.3, "C25": -11.1, "C35": -8.6, "C46": -20.4}, "density_g_per_cm3": 3.95, "hydrostatic_bulk_modulus_GPa": 66.2, "bulk_modulus_bounds_GPa": [66.2, 80.9], "shear_modulus_bounds_GPa": [22.1, 37.9], "universal_anisotropy_index": 3.8, "bulk_over_shear_modulus": 2.45, "young_moduli_along_x_y_z_GPa": [57.5, 146, 141], "linear_compressibilities_along_x_y_z_per_TPa": [10.4, 2.6, 2.15], "longitudinal_sound_speed_km_per_s": 5.37, "transverse_sound_speed_km_per_s": 2.76, "mean_sound_speed_km_per_s": 3.09, "debye_temperature_K": 398, "minimum_lattice_thermal_conductivity_W_per_m_K": 1.1}, "structure": {"cell": {"a": 6.956, "b": 5.404, "c": 12.137, "beta": 103.75}, "sites": [["Ba", "4e", 0.1749, 0.1073, 0.1834], ["Mg", "4e", 0.3535, 0.5916, 0.3963], ["B", "4e", 0.2087, 0.0914, 0.4393], ["B", "4e", 0.369, 0.6386, 0.1202], ["O", "4e", 0.1528, 0.1811, 0.8947], ["O", "4e", 0.1655, 0.6203, 0.8785], ["O", "4e", 0.3192, 0.08, 0.5535], ["O", "4e", 0.3624, 0.6214, 0.2301], ["O", "4e", 0.4146, 0.6513, 0.5697]], "relaxed_in": "r²SCAN", "starting_structure": "a guess, made by putting other elements into another crystal's structure, and relaxing or resizing it with learned potentials"}, "ground_state": {"method": "r²SCAN", "program": "dft", "energy_above_hull_meV_per_atom": 0, "magnetic_order": "none"}, "notes_on_the_results": {"notes": ["The crystal is so anisotropic that its polycrystal's shear modulus, and what follows from that, is only a rough guide."]}, "run_times": {"this_property": ["r²SCAN relaxation in a fixed cell for the elastic constants, 9 runs (36 atoms, 48 k-points): from 19 s to 88 s (both of those: 6 steps) on 16 vCPUs, summing to 5.8 min."]}}